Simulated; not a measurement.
{"reaction": "MoF6 + SiH2 → Mo(SiH2F)F5", "what": "Insertion in the gas: SiH2 inserts into the Mo–F bond.", "about": "One reaction of two uncharged molecules in the gas. The first is a precursor for atomic layer or chemical vapour deposition, a fragment of one or the product of its earlier exchanges, and the other a co-reactant, etchant, by-product or radical that it may meet. Such reactions run where doses overlap, and are only analogues of those on a surface. The reaction was listed by rule, so the same pair may react faster in another way, and its molecules may never have been made. Each is taken as a monomer, though some, such as BH3 and many of Al's, dimerise. Formulas show which atoms are joined, and no multiple bonds.", "method": {"program": "PySCF 2.15.1, in Gaussian basis sets with density fitting. Elements beyond Kr have scalar-relativistic core potentials, and lighter ones no relativity.", "search": "The learned potential OrbMol-v2 searched each molecule's shapes, conformers and spins. It sought the path from random guesses with the bonds half made, and by drawing the free molecules together, and followed each saddle down on both sides. Isomers of one complex are taken to interconvert freely.", "structures": "The lowest few forms of each molecule and the lowest path's saddles were relaxed in ωB97X-D3(BJ), in def2-TZVP with def2-SVP on C and H. So were that path's intermediates, and the reactants' complex and the deepest one where the potential binds them by over 34 kJ/mol, in one whole spin. That functional also gave the harmonic vibrations (by finite differences), the dipoles, the Mayer bond orders and the Hirshfeld charges, whose free atoms are spherical, spin-restricted Hartree–Fock ones."}, "no_result": "No minimum was found in which Mo(SiH2F)F5 stays as it's written. In ωB97X-D3(BJ) the lowest of its 3 starts relaxed to a form in which a new F–Si bond has formed. So no path was sought.", "run_times": ["search over shapes, conformers and spins, with the learned potential OrbMol-v2, 3 runs (3 to 10 atoms): 13 to 39 s each on 4 vCPUs (AMD EPYC, Intel Xeon).", "ωB97X-D3(BJ) relaxations and vibrations, and single points in four functionals, in PySCF, 2 runs (7 to 10 atoms): 222 to 818 s each on 8 vCPUs (AMD EPYC, Intel Xeon).", "ωB97X-D3(BJ) relaxations and vibrations, and single points in four functionals, in PySCF (3 atoms): 13 s on 4 vCPUs (AMD EPYC)."]}